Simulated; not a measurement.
{"material": "P4₂/mnm ZnSb₂O₆(100) on Fd-3m Ge(100)", "family": "junctions of semiconductors and insulators", "design": {"substrate": "Ge", "film": "ZnSb2O6", "fit": 1}, "method": "One abrupt interface between two stoichiometric slabs in vacuum, at 0 K, with the film strained to the substrate. Indices are on the axes of each space group's standard setting. Each crystal was relaxed beforehand in r²SCAN+rVV10 in VASP. The learned potential PET-MAD ranked its faces and endings, and with D3 chose the arrangement, and but for magnetic metals and some other magnets set the film's thinning and inner displacements and each slab's far face, which DFT holds as they are. r²SCAN+rVV10 in our DFT code (PAW, 480 eV, dipole correction) relaxed up to 6 Å on each side of the interface, and the same atoms of each slab alone, for up to three pairs of endings. The values are those of the pair with the highest work of separation less the cost of its two cuts, which is the potential's less what the bare slabs gain in DFT. Band edges are those of the unstrained bulk crystals in HSE06, plus any spin–orbit shift from r²SCAN in VASP, lined up by the atoms' potentials in each slab's middle, and followed to the interface along any field there.", "check_against_measurements": {"summary": "The valence offsets were compared with published measurements on 103 pairs, whatever face was measured, and the conduction offsets on 40, many of them derived from measured gaps. They were 0.91 and 0.93 eV off (root mean square). Half of the valence offsets were within 0.38 eV, but 19 missed by over 1 eV, and the worst by 3.9 eV. Sorted afterwards, those with a face that is said to be made neutral by a partly filled plane, or with a warning of a field, did no better than predicting no change, and those with a gap of over 6 eV were about 1.2 eV off. The work and the dipole are unchecked. About a fifth of the library was added after this comparison: most of its magnets, ordered alloys and semimetals, every crystal of over 24 atoms, and those with Pr, Nd or a noble gas.", "properties": {"valence offset": {"bar": "missed, with a mean error in a change of 0.92 eV, against a bar of 0.35 and 1.76 for predicting no change", "least_change_taken_as_resolved": "0.95 eV"}, "conduction offset": {"bar": "missed, with a mean error in a change of 0.70 eV, against a bar of 0.35 and 1.42 for predicting no change", "least_change_taken_as_resolved": "0.95 eV"}}}, "known_limit": "Our DFT code often warns that a k-mesh, which is shifted off Γ, lacks the crystal's symmetry. For 107 bulk crystals with that warning, the HSE06 gaps were within 0.1 eV of VASP's. Its effect on the slabs is untested.", "warnings": ["Nothing tests how far the two crystals would react in time, or whether this interface could be grown. Other faces, endings or oxygen contents can give very different values."], "caution": "Some of these results are doubtful; see the notes after them.", "substrate": {"formula": "Ge", "space_group": "Fd-3m", "lattice_lengths_A": [5.658, 5.658, 5.658], "face": "(100)", "cells_in_the_ending": 1, "outer_planes_before_relaxing": "Ge, Ge at 1.4 Å, Ge at 2.8 Å", "hse06_gap_eV": 0.67, "r2scan_rvv10_gap_without_spin_orbit_coupling_eV": 0.44, "spin_orbit_coupling_included": true, "bare_ionisation_energy_eV": 4.46, "bare_electron_affinity_eV": 3.79}, "film": {"formula": "ZnSb2O6", "space_group": "P4_2/mnm", "lattice_lengths_A": [4.668, 4.668, 9.299], "face": "(100)", "cells_in_the_ending": 1, "outer_planes_before_relaxing": "O₃, ZnSb₂ at 0.9 Å, O₃ at 1.8 Å, O₃ at 2.3 Å", "on_the_relaxed_bare_face": "each element's outermost atom lies at a depth of 0.0 Å for O, 0.9 Å for Zn and 1.2 Å for Sb", "note": "The lattice lengths are the unstrained crystal's, and the bare levels the strained film's.", "hse06_gap_eV": 2.81, "r2scan_rvv10_gap_without_spin_orbit_coupling_eV": 1.65, "spin_orbit_coupling_included": true, "bare_ionisation_energy_eV": 9.53, "bare_electron_affinity_eV": 6.71}, "fit": "2 cells of ZnSb₂O₆(100) on 5 of Ge(100), with [010] along [01-3], in 80.0 Å² and 234 atoms; the film is strained by −3.8% and −4.2% in the plane and +4.7% along its normal", "values": {"valence_offset_eV": -2.68, "conduction_offset_eV": -0.54, "work_of_separation_J_per_m2": 2.02, "shortest_distance_across_A": 1.71, "interface_dipole_eV": 2.39, "alignment": "staggered (type II), with the lower conduction edge in ZnSb₂O₆ and the higher valence edge in Ge"}, "standard_errors": {"valence_offset_eV": 0.2, "conduction_offset_eV": 0.2, "interface_dipole_eV": 0.2}, "definitions": {"valence_offset_eV": "The film's valence edge less the substrate's.", "conduction_offset_eV": "The film's conduction edge less the substrate's.", "work_of_separation_J_per_m2": "The energy to part the interface into two relaxed slabs, with the film still strained.", "shortest_distance_across_A": "The shortest distance between an atom of the substrate and one of the film.", "interface_dipole_eV": "How far joining raises the film's levels against the substrate's, from where a common vacuum level puts them.", "standard_errors": "Rough allowances for tied endings, a field in a slab, charge in r²SCAN's bands or a semimetal's gap on the k-mesh. They aren't statistical, and leave out the method's own error."}, "search": ["the learned potential PET-MAD, with D3's dispersion, relaxed 32 placings, and has a work of separation of 1.99 J/m² for this one", "Ge ends, before relaxing and in one cell of its face, in Ge, Ge at 1.4 Å, Ge at 2.8 Å", "ZnSb₂O₆ ends, before relaxing and in one cell of its face, in O₃, ZnSb₂ at 0.9 Å, O₃ at 1.8 Å, O₃ at 2.3 Å", "the far face of Ge, away from the interface, is capped with hydrogen, which the count of atoms includes"], "other_endings": [], "bonding": "shortest distance across 1.71 Å (O–Ge, the film's atom first); contacts within 1.17 times their covalent radii and 0.7 Å of both atoms' shortest: O–Ge 10.0 per nm² at 1.71–1.87 Å", "structure": {"cell_A": [[4.001, 8.002, 0.0], [-8.002, 4.001, 0.0], [0.0, 0.0, 57.6]], "symbols": "Ge Ge Ge Ge Ge Ge Ge Ge Ge Ge Ge Ge Ge Ge Ge Ge H H Ge Ge Ge Ge Ge Ge Ge Ge Ge Ge Ge Ge Ge Ge Ge Ge H H Ge Ge Ge Ge Ge Ge Ge Ge Ge Ge Ge Ge Ge Ge Ge Ge H H Ge Ge Ge Ge Ge Ge Ge Ge Ge Ge Ge Ge Ge Ge Ge Ge H H Ge Ge Ge Ge Ge Ge Ge Ge Ge Ge Ge Ge Ge Ge Ge Ge H H O O O Zn Sb Sb O O O O O O Zn Sb Sb O O O O O O Zn Sb Sb O O O O O O Zn Sb Sb O O O O O O Zn Sb Sb O O O O O O Zn Sb Sb O O O O O O Zn Sb Sb O O O O O O Zn Sb Sb O O O O O O Zn Sb Sb O O O O O O Zn Sb Sb O O O O O O Zn Sb Sb O O O O O O Zn Sb Sb O O O O O O Zn Sb Sb O O O O O O Zn Sb Sb O O O O O O Zn Sb Sb O O O O O O Zn Sb Sb O O O", "substrate_atoms": 90, "positions_from_the_learned_potential_A": [[-4.0, 6.01, 8.1], [-4.0, 4.01, 9.48], [-2.0, 4.01, 10.89], [-2.0, 6.01, 12.31], [-4.0, 6.0, 13.73], [-4.0, 8.0, 15.14], [-2.0, 8.0, 16.55], [-2.0, 6.0, 17.97], [-4.0, 6.0, 19.38], [-4.0, 4.0, 20.8], [-2.0, 4.0, 22.21], [-2.0, 6.0, 23.63], [-3.99, 6.01, 25.06], [-4.0, 3.98, 26.45], [-1.97, 3.87, 27.8], [-1.88, 5.79, 29.26], [-2.81, 6.02, 7.16], [-5.19, 6.01, 7.16], [-4.0, 10.01, 8.1], [-4.0, 8.01, 9.48], [-2.0, 8.01, 10.89], [-2.0, 10.01, 12.31], [-4.0, 10.0, 13.73], [-4.0, 12.0, 15.14], [-6.0, 4.0, 16.55], [-2.0, 10.0, 17.97], [-4.0, 10.0, 19.38], [-4.0, 8.0, 20.8], [-2.0, 8.0, 22.21], [-2.0, 10.0, 23.63], [-4.0, 10.0, 25.04], [-4.02, 8.03, 26.49], [-2.06, 7.93, 27.98], [-2.21, 10.12, 29.07], [-2.81, 10.02, 7.16], [2.81, 6.01, 7.16], [0.01, 2.01, 8.1], [0.0, 0.01, 9.48], [-6.0, 4.01, 10.89], [-6.0, 6.01, 12.31], [-0.0, 2.0, 13.73], [-0.0, 4.0, 15.14], [-6.0, 8.0, 16.55], [-6.0, 6.0, 17.97], [0.0, 2.0, 19.38], [0.0, 0.0, 20.8], [-6.0, 4.0, 22.21], [-6.0, 6.0, 23.63], [-0.01, 1.97, 25.03], [3.96, 7.98, 26.49], [-5.98, 4.2, 27.85], [-5.96, 6.09, 29.51], [-6.81, 6.02, 7.16], [-1.19, 2.01, 7.16], [0.01, 6.01, 8.1], [0.0, 4.01, 9.48], [-6.0, 8.01, 10.89], [2.0, 6.01, 12.31], [-0.0, 6.0, 13.73], [-0.0, 8.0, 15.14], [2.0, 8.0, 16.55], [2.0, 6.0, 17.97], [0.0, 6.0, 19.38], [-0.0, 4.0, 20.8], [-6.0, 8.0, 22.21], [2.0, 6.0, 23.63], [-0.0, 6.05, 25.07], [0.0, 3.98, 26.39], [-6.05, 7.91, 27.84], [1.52, 5.87, 29.25], [1.19, 6.02, 7.16], [-1.19, 6.01, 7.16], [-4.0, 2.01, 8.1], [0.0, 8.01, 9.48], [2.0, 8.01, 10.89], [-2.0, 2.0, 12.31], [-0.0, 10.0, 13.73], [-4.0, 4.0, 15.14], [-2.0, 4.0, 16.55], [-2.0, 2.0, 17.97], [-4.0, 2.0, 19.38], [-0.0, 8.0, 20.8], [2.0, 8.0, 22.21], [-2.0, 2.0, 23.63], [-0.01, 9.98, 25.05], [-0.0, 8.04, 26.58], [2.02, 7.96, 28.02], [-1.47, 1.98, 29.35], [-2.81, 2.02, 7.16], [-1.19, 10.01, 7.16], [-0.58, 9.07, 50.44], [-3.46, 10.49, 50.44], [1.88, 7.58, 50.24], [-1.79, 10.25, 49.52], [3.59, 7.6, 49.28], [0.87, 8.97, 49.28], [-1.26, 1.3, 48.62], [-6.63, 4.03, 48.5], [-3.86, 2.64, 48.49], [0.38, 7.95, 47.69], [3.07, 6.61, 47.69], [-2.29, 9.25, 47.71], [-0.76, 2.3, 46.84], [-3.39, 3.68, 46.88], [-6.08, 5.02, 46.89], [-5.17, 3.49, 46.05], [0.19, 0.76, 45.99], [-2.57, 2.14, 45.99], [-0.82, 8.77, 45.32], [-3.56, 10.12, 45.31], [1.83, 7.49, 45.26], [-1.75, 10.34, 44.43], [3.61, 7.66, 44.43], [0.9, 9.02, 44.42], [-1.33, 1.16, 43.57], [-6.7, 3.86, 43.49], [-3.96, 2.51, 43.5], [0.3, 7.86, 42.92], [3.04, 6.51, 42.91], [-2.33, 9.17, 42.84], [-0.75, 2.33, 41.98], [-3.4, 3.65, 41.98], [-6.1, 5.01, 41.99], [-5.17, 3.5, 41.13], [0.2, 0.81, 41.05], [-2.53, 2.16, 41.06], [-0.8, 8.81, 40.48], [-3.54, 10.16, 40.47], [1.83, 7.5, 40.4], [-1.75, 10.34, 39.54], [3.61, 7.66, 39.55], [0.9, 9.02, 39.53], [-1.33, 1.16, 38.69], [-6.7, 3.86, 38.6], [-3.96, 2.51, 38.61], [0.3, 7.86, 38.03], [3.04, 6.51, 38.02], [-2.33, 9.17, 37.95], [-0.75, 2.33, 37.1], [-3.4, 3.65, 37.09], [-6.1, 5.01, 37.1], [-5.17, 3.48, 36.25], [0.15, 0.75, 36.24], [-2.53, 2.13, 36.21], [-0.78, 8.75, 35.52], [-3.53, 10.11, 35.56], [1.81, 7.46, 35.4], [-1.69, 10.33, 34.63], [3.64, 7.63, 34.7], [0.93, 9.08, 34.64], [-1.25, 1.18, 33.8], [-6.6, 4.0, 33.94], [-3.85, 2.58, 33.73], [0.41, 8.0, 33.0], [3.29, 6.62, 33.0], [-2.26, 9.23, 32.99], [-0.76, 2.42, 32.37], [-3.4, 3.8, 31.94], [-6.16, 4.96, 32.27], [-3.0, 10.37, 30.56], [0.23, 2.12, 29.87], [-2.1, 2.09, 31.0], [-2.58, 5.07, 50.44], [-5.46, 6.49, 50.44], [-0.12, 3.58, 50.24], [-3.79, 6.25, 49.52], [1.59, 3.6, 49.28], [-1.13, 4.97, 49.28], [0.74, 5.3, 48.62], [-4.63, 8.03, 48.5], [-1.86, 6.64, 48.49], [-1.62, 3.95, 47.69], [1.07, 2.61, 47.69], [-4.29, 5.25, 47.71], [1.24, 6.3, 46.84], [-1.39, 7.68, 46.88], [-4.08, 9.02, 46.89], [-3.17, 7.49, 46.05], [2.19, 4.76, 45.99], [-0.57, 6.14, 45.99], [-2.82, 4.77, 45.32], [-5.56, 6.12, 45.31], [-0.17, 3.49, 45.26], [-3.75, 6.34, 44.43], [1.61, 3.66, 44.43], [-1.1, 5.01, 44.42], [0.67, 5.17, 43.57], [-4.7, 7.86, 43.49], [-1.96, 6.51, 43.5], [-1.7, 3.86, 42.92], [1.04, 2.51, 42.91], [-4.33, 5.17, 42.84], [1.25, 6.34, 41.98], [-1.4, 7.66, 41.98], [-4.1, 9.01, 41.99], [-3.17, 7.5, 41.13], [2.2, 4.81, 41.05], [-0.53, 6.16, 41.06], [-2.8, 4.81, 40.48], [-5.54, 6.16, 40.47], [-0.17, 3.5, 40.4], [-3.75, 6.34, 39.54], [1.61, 3.66, 39.55], [-1.1, 5.01, 39.53], [0.67, 5.17, 38.69], [-4.7, 7.86, 38.6], [-1.96, 6.51, 38.61], [-1.7, 3.86, 38.03], [1.04, 2.51, 38.02], [-4.33, 5.17, 37.95], [1.25, 6.34, 37.1], [-1.4, 7.66, 37.09], [-4.1, 9.01, 37.1], [-3.17, 7.49, 36.24], [2.16, 4.79, 36.2], [-0.56, 6.11, 36.19], [-2.85, 4.77, 35.51], [-5.6, 6.14, 35.53], [-0.2, 3.46, 35.38], [-3.79, 6.38, 34.63], [1.62, 3.7, 34.64], [-1.14, 5.02, 34.63], [0.66, 5.22, 33.77], [-4.7, 7.99, 33.78], [-1.92, 6.6, 33.78], [-1.68, 4.06, 32.93], [1.07, 2.65, 32.95], [-4.35, 5.29, 32.99], [1.42, 6.49, 32.49], [-1.37, 7.67, 32.21], [-4.06, 9.0, 31.98], [-2.77, 5.5, 30.72], [2.16, 5.8, 30.88], [-0.18, 6.0, 29.79]], "relaxed_positions_A": [[-4.0, 6.01, 8.1], [-4.0, 4.01, 9.48], [-2.0, 4.01, 10.89], [-2.0, 6.01, 12.31], [-4.0, 6.0, 13.73], [-4.0, 8.0, 15.14], [-2.0, 8.0, 16.55], [-2.0, 6.0, 17.97], [-4.0, 6.0, 19.38], [-4.0, 4.0, 20.8], [-2.0, 4.0, 22.21], [-2.0, 6.0, 23.63], [-3.99, 6.0, 25.05], [-4.0, 3.97, 26.43], [-1.97, 3.88, 27.77], [-1.84, 5.81, 29.21], [-2.81, 6.02, 7.16], [-5.19, 6.01, 7.16], [-4.0, 10.01, 8.1], [-4.0, 8.01, 9.48], [-2.0, 8.01, 10.89], [-2.0, 10.01, 12.31], [-4.0, 10.0, 13.73], [-4.0, 12.0, 15.14], [-6.0, 4.0, 16.55], [-2.0, 10.0, 17.97], [-4.0, 10.0, 19.38], [-4.0, 8.0, 20.8], [-2.0, 8.0, 22.21], [-2.0, 10.0, 23.63], [-3.99, 10.01, 25.03], [-4.02, 8.03, 26.45], [-2.07, 7.95, 27.97], [-2.28, 10.17, 29.03], [-2.81, 10.02, 7.16], [2.81, 6.01, 7.16], [0.01, 2.01, 8.1], [0.0, 0.01, 9.48], [-6.0, 4.01, 10.89], [-6.0, 6.01, 12.31], [0.0, 2.0, 13.73], [0.0, 4.0, 15.14], [-6.0, 8.0, 16.55], [-6.0, 6.0, 17.97], [0.0, 2.0, 19.38], [0.0, 0.0, 20.8], [-6.0, 4.0, 22.21], [-6.0, 6.0, 23.63], [-0.0, 1.97, 25.02], [4.0, 7.97, 26.49], [-5.95, 4.26, 27.86], [-5.97, 6.15, 29.5], [-6.81, 6.02, 7.16], [-1.19, 2.01, 7.16], [0.01, 6.01, 8.1], [0.0, 4.01, 9.48], [-6.0, 8.01, 10.89], [2.0, 6.01, 12.31], [0.0, 6.0, 13.73], [0.0, 8.0, 15.14], [2.0, 8.0, 16.55], [2.0, 6.0, 17.97], [0.0, 6.0, 19.38], [0.0, 4.0, 20.8], [-6.0, 8.0, 22.21], [2.0, 6.0, 23.63], [0.0, 6.05, 25.06], [0.0, 3.99, 26.36], [-6.04, 7.9, 27.79], [1.56, 5.85, 29.2], [1.19, 6.02, 7.16], [-1.19, 6.01, 7.16], [-4.0, 2.01, 8.1], [0.0, 8.01, 9.48], [2.0, 8.01, 10.89], [-2.0, 2.0, 12.31], [0.0, 10.0, 13.73], [-4.0, 4.0, 15.14], [-2.0, 4.0, 16.55], [-2.0, 2.0, 17.97], [-4.0, 2.0, 19.38], [0.0, 8.0, 20.8], [2.0, 8.0, 22.21], [-2.0, 2.0, 23.63], [-0.01, 9.97, 25.05], [0.01, 8.03, 26.58], [2.06, 7.96, 28.02], [-1.46, 2.01, 29.3], [-2.81, 2.02, 7.16], [-1.19, 10.01, 7.16], [-0.59, 9.08, 50.33], [-3.47, 10.5, 50.33], [1.86, 7.59, 50.13], [-1.8, 10.26, 49.41], [3.58, 7.61, 49.17], [0.86, 8.98, 49.17], [-1.27, 1.31, 48.51], [-6.64, 4.04, 48.39], [-3.87, 2.65, 48.38], [0.37, 7.96, 47.58], [3.06, 6.62, 47.58], [-2.3, 9.26, 47.6], [-0.78, 2.31, 46.73], [-3.4, 3.69, 46.77], [-6.09, 5.03, 46.78], [-5.18, 3.5, 45.94], [0.18, 0.77, 45.88], [-2.58, 2.15, 45.88], [-0.84, 8.78, 45.21], [-3.57, 10.14, 45.2], [1.81, 7.5, 45.16], [-1.76, 10.35, 44.32], [3.59, 7.67, 44.32], [0.89, 9.03, 44.31], [-1.34, 1.18, 43.46], [-6.71, 3.87, 43.38], [-3.97, 2.52, 43.39], [0.29, 7.87, 42.81], [3.03, 6.52, 42.8], [-2.34, 9.18, 42.73], [-0.76, 2.35, 41.87], [-3.41, 3.67, 41.87], [-6.11, 5.03, 41.88], [-5.18, 3.51, 41.02], [0.19, 0.82, 40.94], [-2.55, 2.17, 40.95], [-0.81, 8.82, 40.37], [-3.55, 10.17, 40.36], [1.82, 7.52, 40.29], [-1.76, 10.35, 39.43], [3.59, 7.67, 39.44], [0.89, 9.03, 39.43], [-1.34, 1.18, 38.58], [-6.71, 3.87, 38.5], [-3.97, 2.52, 38.5], [0.29, 7.87, 37.92], [3.03, 6.52, 37.91], [-2.34, 9.18, 37.84], [-0.76, 2.35, 36.99], [-3.41, 3.67, 36.98], [-6.11, 5.03, 36.99], [-5.18, 3.48, 36.17], [0.14, 0.76, 36.14], [-2.55, 2.14, 36.11], [-0.79, 8.76, 35.43], [-3.54, 10.12, 35.46], [1.8, 7.48, 35.3], [-1.69, 10.33, 34.5], [3.63, 7.64, 34.59], [0.93, 9.1, 34.52], [-1.26, 1.19, 33.7], [-6.61, 4.0, 33.87], [-3.86, 2.58, 33.62], [0.39, 8.01, 32.91], [3.27, 6.61, 32.91], [-2.26, 9.26, 32.85], [-0.73, 2.44, 32.24], [-3.39, 3.84, 31.81], [-6.18, 4.94, 32.18], [-3.3, 10.41, 30.39], [0.21, 2.21, 29.9], [-2.14, 2.12, 30.94], [-2.59, 5.08, 50.33], [-5.47, 6.5, 50.33], [-0.14, 3.59, 50.13], [-3.8, 6.26, 49.41], [1.58, 3.61, 49.17], [-1.14, 4.98, 49.17], [0.73, 5.31, 48.51], [-4.64, 8.04, 48.39], [-1.87, 6.65, 48.38], [-1.63, 3.96, 47.58], [1.06, 2.62, 47.58], [-4.3, 5.26, 47.6], [1.22, 6.31, 46.73], [-1.4, 7.69, 46.77], [-4.09, 9.04, 46.78], [-3.18, 7.5, 45.94], [2.18, 4.77, 45.88], [-0.58, 6.15, 45.88], [-2.84, 4.78, 45.21], [-5.57, 6.13, 45.2], [-0.19, 3.5, 45.16], [-3.76, 6.35, 44.32], [1.59, 3.67, 44.32], [-1.11, 5.03, 44.31], [0.66, 5.18, 43.46], [-4.71, 7.87, 43.38], [-1.97, 6.52, 43.39], [-1.71, 3.87, 42.81], [1.03, 2.52, 42.8], [-4.34, 5.18, 42.73], [1.24, 6.35, 41.87], [-1.41, 7.67, 41.87], [-4.11, 9.03, 41.88], [-3.18, 7.52, 41.02], [2.19, 4.82, 40.94], [-0.55, 6.17, 40.95], [-2.81, 4.82, 40.37], [-5.55, 6.17, 40.36], [-0.18, 3.52, 40.29], [-3.76, 6.35, 39.43], [1.59, 3.67, 39.44], [-1.11, 5.03, 39.43], [0.66, 5.18, 38.58], [-4.71, 7.87, 38.5], [-1.97, 6.52, 38.5], [-1.71, 3.87, 37.92], [1.03, 2.52, 37.91], [-4.34, 5.18, 37.84], [1.24, 6.35, 36.99], [-1.41, 7.67, 36.98], [-4.11, 9.03, 36.99], [-3.19, 7.49, 36.15], [2.15, 4.79, 36.11], [-0.59, 6.13, 36.09], [-2.86, 4.78, 35.42], [-5.61, 6.16, 35.44], [-0.21, 3.48, 35.3], [-3.8, 6.4, 34.5], [1.6, 3.7, 34.55], [-1.16, 5.03, 34.52], [0.64, 5.23, 33.69], [-4.73, 8.01, 33.68], [-1.93, 6.61, 33.66], [-1.7, 4.03, 32.87], [1.07, 2.64, 32.88], [-4.38, 5.27, 32.89], [1.4, 6.5, 32.41], [-1.39, 7.69, 32.09], [-4.1, 8.99, 31.86], [-2.64, 5.51, 30.73], [2.07, 5.6, 30.89], [-0.14, 6.06, 29.68]], "largest_force_eV_per_A": 0.064}, "notes_on_the_results": {"warnings": ["In r²SCAN's narrower gaps the two crystals' bands overlap, so charge that passes between them may make the offsets too small.", "The joined cell has rearranged, moving an atom of O in ZnSb₂O₆ by 2.5 Å, and another search could end elsewhere.", "The crystals have begun to react or mix, and the values include that. These atoms have lost at least half of their shortest bonds to their own crystal, and are bonded to the other: 4 O of ZnSb₂O₆ (from Sb to Ge).", "Alone, the slab of Ge has rearranged, moving an atom of Ge by 1.2 Å. Its bare levels are that slab's, and the work is measured against it."]}, "run_times": ["structure search with the learned potential PET-MAD and D3 (234 atoms): 539 s on 16 vCPUs (Intel Xeon).", "r²SCAN+rVV10 potentials and edges of a bulk crystal in our DFT code, 2 runs (2 to 18 atoms): 3 to 7 s each on 16 vCPUs (AMD EPYC).", "HSE06 band edges of a bulk crystal in our DFT code, 2 runs (2 to 18 atoms): 4 to 8 s each on 16 vCPUs (AMD EPYC).", "r²SCAN+rVV10 relaxation of a slab in our DFT code, 3 runs (90 to 234 atoms): 102 to 1,145 s each on 16 vCPUs (AMD EPYC).", "r²SCAN+rVV10 single point of a slab in our DFT code (234 atoms): 387 s on 60 vCPUs (AMD EPYC).", "r²SCAN+rVV10 single point of a slab in our DFT code, 2 runs (90 to 144 atoms): 142 to 208 s each on 16 vCPUs (AMD EPYC, Intel Xeon)."]}